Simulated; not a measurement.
{"title": "Ordered monolayers of R–PO(OH)₂ (R = dodecyl) on bare Cu(110)", "method": "Plane-wave PAW DFT in VASP 6.6.1, at 0 K with no vibrations. rev-vdW-DF2 relaxed the structures, and r²SCAN+rVV10, optB88-vdW and BEEF-vdW are single points on those. The three vdW-DFs use VASP's recommended PAW datasets at 500 eV, and r²SCAN+rVV10 harder ones at 600 eV. The single points have real-space projectors, a dipole correction and on a metal a finer mesh of k-points than the relaxations. Smearing is Gaussian, of 0.15 eV on a metal and otherwise 0.03, and energies are extrapolated to none. At each density, rigid molecules with extended chains were packed from random starts, the learned potential PET-MAD-S with D3 relaxed and varied the best of those, and DFT relaxed the lowest few. The free molecule is the lowest of up to four conformers, with its chain extended. A second search on the potential began from the lowest arrangements of the heads and their protons that it had found with ethyl tails.", "known_errors": "This kind of calculation missed our marks against measured monolayers, each of which was compared at its measured density, or else at the one with the lowest energy per molecule. For 33 layers the change of work function was off by 0.5 to 0.6 eV (69 to 87%, by the functional), mostly too negative, which is about as poor as guessing one value. Only 8 of those were measured from a clean face, and there rev-vdW-DF2 was off by 0.4 eV (56%). The tilts of 22 were off by 23° (109%), mostly too large. The thicknesses of 13 were off by 18%, and the densities of 18 by 19%, both mostly too small. The energies are unchecked. A second, harder search of 55 random layers found a packing over 0.1 eV lower for 3 of them, by up to 0.3 eV (16%). It moved their changes of work function, which depend strongly on the packing, by about 0.14 eV (12%) on average, and by up to 1.6 eV. Finer k-points moved 16 layers' energies by at most 0.02 eV (0.3% on average). The layer is a perfect crystal with at most three molecules in its cell, on a flat face. So small a cell can space the heads unevenly, which overstates a layer's crowding. A real layer has disordered chains, domains and pinholes, and may rebuild the face, as thiolates do on Cu, Ag and Au by binding adatoms. The search started from the stated form of the head, with acidic protons free to move, so another form may be lower. No barrier to forming the layer, or to its falling apart, was calculated. The energies leave out the entropy that a gas loses on binding, and any solvent, so they don't by themselves say which density forms. ", "face": {"name": "bare Cu(110)", "made": "The slab was cut from the bulk crystal, with 6 atomic layers. The lowest 2 are held at the bulk's places. It keeps the lattice constants of r²SCAN+rVV10, and was relaxed again in each layer's own cell.", "known_error": "This slab is thin: in single points with six more planes, two layers bound about 0.05 eV (2 to 5%) more weakly, and their changes of work function were up to 0.1 eV more negative, which is a third of the smaller."}, "molecule": {"formula": "C₁₂H₂₇O₃P", "smiles": "OP(=O)(O)CCCCCCCCCCCC", "R": "dodecyl"}, "equation": "R–PO(OH)₂ → RPO₃H* + ½ H₂", "notation": "* marks what is on the face, and a negative energy is downhill from the clean face and the gas. A tilt is from the face's normal, and the thickness runs from the clean face's highest atom to each molecule's highest, both other than H, and is averaged over the cell's molecules. The change of work function is that of the vacuum level over the face, against that under the slab.", "layers": [{"molecules_per_nm²": 4.46, "area_per_molecule_Å²": 22.4, "molecules_in_the_cell": 2, "k_points": "4×10", "energy_of_the_equation_per_molecule_eV": {"rev-vdW-DF2": -2.91, "r²SCAN+rVV10": -3.34, "optB88-vdW": -3.45, "BEEF-vdW": -2.09}, "energy_per_area_in_rev-vdW-DF2_eV_per_nm²": -13.0, "change_of_work_function_eV": {"rev-vdW-DF2": -0.49, "r²SCAN+rVV10": -0.45, "optB88-vdW": -0.46, "BEEF-vdW": -0.32}, "work_function_of_the_clean_slab_eV": {"rev-vdW-DF2": 4.72, "r²SCAN+rVV10": 4.55, "optB88-vdW": 4.75, "BEEF-vdW": 4.65}, "tilt_of_each_tail_degrees": [42, 42], "thickness_Å": 14.4, "gauche_bonds_within_the_cell's_tails": 0, "each_molecule's_bonds_to_the_face_Å": ["O–Cu 2.02, O–Cu 2.07, O–Cu 2.09", "O–Cu 1.94, O–Cu 1.98"], "packings_relaxed_with_the_potential": 236, "DFT's_other_packings_above_it_eV_per_molecule": [0.0, 0.13]}, {"molecules_per_nm²": 3.72, "area_per_molecule_Å²": 26.9, "molecules_in_the_cell": 1, "k_points": "7×9", "energy_of_the_equation_per_molecule_eV": {"rev-vdW-DF2": -2.83, "r²SCAN+rVV10": -3.24, "optB88-vdW": -3.34, "BEEF-vdW": -2.12}, "energy_per_area_in_rev-vdW-DF2_eV_per_nm²": -10.5, "change_of_work_function_eV": {"rev-vdW-DF2": -0.69, "r²SCAN+rVV10": -0.65, "optB88-vdW": -0.68, "BEEF-vdW": -0.55}, "work_function_of_the_clean_slab_eV": {"rev-vdW-DF2": 4.73, "r²SCAN+rVV10": 4.55, "optB88-vdW": 4.77, "BEEF-vdW": 4.66}, "tilt_of_each_tail_degrees": [50], "thickness_Å": 12.8, "gauche_bonds_within_the_cell's_tails": 0, "each_molecule's_bonds_to_the_face_Å": ["O–Cu 2.04, O–Cu 2.04, O–Cu 2.10"], "packings_relaxed_with_the_potential": 240, "DFT's_other_packings_above_it_eV_per_molecule": [0.05, 0.1]}, {"molecules_per_nm²": 3.19, "area_per_molecule_Å²": 31.4, "molecules_in_the_cell": 2, "k_points": "4×7", "energy_of_the_equation_per_molecule_eV": {"rev-vdW-DF2": -2.69, "r²SCAN+rVV10": -3.08, "optB88-vdW": -3.14, "BEEF-vdW": -2.18}, "energy_per_area_in_rev-vdW-DF2_eV_per_nm²": -8.6, "change_of_work_function_eV": {"rev-vdW-DF2": -1.14, "r²SCAN+rVV10": -1.12, "optB88-vdW": -1.12, "BEEF-vdW": -0.99}, "work_function_of_the_clean_slab_eV": {"rev-vdW-DF2": 4.73, "r²SCAN+rVV10": 4.56, "optB88-vdW": 4.78, "BEEF-vdW": 4.66}, "tilt_of_each_tail_degrees": [53, 54], "thickness_Å": 12.1, "gauche_bonds_within_the_cell's_tails": 0, "each_molecule's_bonds_to_the_face_Å": ["O–Cu 2.09, O–Cu 2.10, O–Cu 2.12, O–Cu 2.19", "O–Cu 1.98, O–Cu 2.11, O–Cu 2.32"], "packings_relaxed_with_the_potential": 236, "DFT's_other_packings_above_it_eV_per_molecule": [0.03, 0.07, 0.19]}], "between_the_densities": {"molecules_per_nm²_with_the_lowest_energy_per_molecule": {"rev-vdW-DF2": 4.46, "r²SCAN+rVV10": 4.46, "optB88-vdW": 4.46, "BEEF-vdW": 3.19}, "one_density_is_within_0.05_eV_of_the_lowest_in_every_method": false, "energy_of_each_added_molecule_eV": {"from 3.19 to 3.72 per nm²": {"rev-vdW-DF2": -3.7, "r²SCAN+rVV10": -4.2, "optB88-vdW": -4.5, "BEEF-vdW": -1.8}, "from 3.72 to 4.46 per nm²": {"rev-vdW-DF2": -3.3, "r²SCAN+rVV10": -3.8, "optB88-vdW": -4.0, "BEEF-vdW": -1.9}}, "note": "An added molecule's energy is a small difference between two layers, which magnifies their errors several times."}, "structure_of_one_layer": {"molecules_per_nm²": 4.46, "cell_Å": [[-7.552, 7.121, 0.0], [-2.518, -3.56, 0.0], [0.0, 0.0, 42.0]], "atoms_Å": ["Cu -6.29 5.34 1.00 held", "Cu -7.55 3.56 2.26 held", "Cu -6.29 5.34 3.54", "Cu -7.56 3.57 4.85", "Cu -6.27 5.35 6.11", "Cu -2.53 0.03 7.36", "Cu -3.78 1.78 1.00 held", "Cu -5.04 0.00 2.26 held", "Cu -3.78 1.78 3.52", "Cu -5.03 0.00 4.81", "Cu -3.76 1.80 6.03", "Cu -7.54 3.57 7.35", "Cu -6.29 1.78 1.00 held", "Cu -5.04 3.56 2.26 held", "Cu -6.30 1.79 3.53", "Cu -5.04 3.57 4.83", "Cu -6.29 1.78 6.10", "Cu -0.02 -0.01 7.36", "Cu -3.78 -1.78 1.00 held", "Cu -2.52 0.00 2.26 held", "Cu -3.77 -1.78 3.53", "Cu -2.51 -0.00 4.83", "Cu -3.77 -1.79 6.10", "Cu -5.01 3.54 7.34", "Cu -1.26 -1.78 1.00 held", "Cu 0.00 0.00 2.26 held", "Cu -1.26 -1.78 3.54", "Cu 0.01 -0.01 4.85", "Cu -1.28 -1.78 6.12", "Cu -5.02 -0.01 7.29", "O -4.21 3.03 9.13", "P -4.18 1.65 9.84", "O -3.80 0.46 8.93", "O -5.60 1.37 10.47", "C -3.01 1.80 11.19", "C -2.90 0.58 12.11", "C -1.75 0.76 13.11", "C -1.55 -0.44 14.03", "C -0.38 -0.25 14.99", "C -0.15 -1.44 15.92", "C 1.04 -1.25 16.86", "C 1.27 -2.43 17.80", "C 2.45 -2.23 18.75", "C 2.69 -3.40 19.70", "C 3.87 -3.18 20.65", "C 4.11 -4.35 21.61", "H -6.13 0.66 9.95", "H -2.04 2.01 10.70", "H -3.27 2.71 11.76", "H -2.72 -0.32 11.51", "H -3.85 0.44 12.65", "H -1.93 1.67 13.72", "H -0.82 0.96 12.55", "H -1.40 -1.35 13.42", "H -2.48 -0.62 14.61", "H -0.53 0.66 15.59", "H 0.55 -0.07 14.40", "H 0.01 -2.36 15.31", "H -1.07 -1.63 16.51", "H 0.88 -0.33 17.46", "H 1.95 -1.07 16.27", "H 1.42 -3.35 17.21", "H 0.35 -2.61 18.40", "H 2.31 -1.30 19.33", "H 3.37 -2.07 18.15", "H 2.85 -4.33 19.12", "H 1.77 -3.58 20.30", "H 4.78 -3.00 20.05", "H 3.70 -2.25 21.23", "H 4.98 -4.16 22.26", "H 4.30 -5.28 21.06", "H 3.24 -4.52 22.26", "O -0.15 -0.42 9.30", "P -0.11 -1.80 10.02", "O 0.35 -2.98 9.17", "O -1.55 -2.08 10.61", "C 1.01 -1.61 11.42", "C 1.18 -2.85 12.30", "C 2.31 -2.66 13.32", "C 2.53 -3.87 14.23", "C 3.70 -3.68 15.19", "C 3.93 -4.87 16.13", "C 5.11 -4.68 17.08", "C 5.34 -5.86 18.02", "C 6.53 -5.66 18.96", "C 6.76 -6.84 19.91", "C 7.94 -6.62 20.87", "C 8.18 -7.78 21.82", "H -2.05 -2.81 10.09", "H 1.98 -1.33 10.97", "H 0.67 -0.74 12.01", "H 1.39 -3.73 11.67", "H 0.23 -3.06 12.83", "H 2.11 -1.77 13.94", "H 3.25 -2.44 12.77", "H 2.69 -4.77 13.62", "H 1.60 -4.07 14.81", "H 3.54 -2.77 15.79", "H 4.63 -3.50 14.61", "H 4.08 -5.79 15.53", "H 3.01 -5.05 16.72", "H 4.96 -3.76 17.67", "H 6.03 -4.50 16.48", "H 5.49 -6.78 17.43", "H 4.43 -6.04 18.62", "H 6.37 -4.74 19.56", "H 7.44 -5.48 18.37", "H 6.93 -7.76 19.33", "H 5.84 -7.02 20.50", "H 8.85 -6.43 20.27", "H 7.76 -5.69 21.45", "H 9.04 -7.59 22.48", "H 8.38 -8.72 21.27", "H 7.30 -7.96 22.47"]}, "run_times": ["rev-vdW-DF2 relaxation of a molecule in VASP, with the learned potential PET-MAD-S choosing the steps, 4 runs (43 atoms): 391 to 605 s each on 32 vCPUs (AMD EPYC, Intel Xeon).", "single points of a molecule in VASP, in rev-vdW-DF2, optB88-vdW, BEEF-vdW (43 atoms): 412 s on 32 vCPUs (AMD EPYC).", "single points of a molecule in VASP, in r²SCAN+rVV10 (43 atoms): 683 s on 32 vCPUs (AMD EPYC).", "rev-vdW-DF2 relaxation of a molecule in VASP, with the learned potential PET-MAD-S choosing the steps (2 atoms): 160 s on 8 vCPUs (AMD EPYC).", "single points of a molecule in VASP, in rev-vdW-DF2, optB88-vdW, BEEF-vdW (2 atoms): 206 s on 8 vCPUs (AMD EPYC).", "single points of a molecule in VASP, in r²SCAN+rVV10 (2 atoms): 183 s on 8 vCPUs (AMD EPYC).", "search over packings with the learned potential PET-MAD-S and D3, 12 runs (54 to 126 atoms): 261 to 1,189 s each on 32 vCPUs (AMD EPYC, Intel Xeon).", "rev-vdW-DF2 relaxation in VASP, with the learned potential PET-MAD-S choosing the steps, 12 runs (60 to 126 atoms): 787 to 5,262 s each on 32 vCPUs (AMD EPYC, Intel Xeon).", "rev-vdW-DF2 relaxation in VASP, with the learned potential PET-MAD-S choosing the steps, 8 runs (18 to 42 atoms): 666 to 5,253 s each on 16 vCPUs (AMD EPYC, Intel Xeon).", "single points in VASP, in rev-vdW-DF2, optB88-vdW, BEEF-vdW, 4 runs (60 to 126 atoms): 1,781 to 7,928 s each on 32 vCPUs (AMD EPYC, Intel Xeon).", "single points in VASP, in r²SCAN+rVV10, 6 runs (18 to 126 atoms): 1,030 to 5,514 s each on 32 vCPUs (AMD EPYC, Intel Xeon).", "single points in VASP, in rev-vdW-DF2, with spin, 3 runs (60 to 126 atoms): 767 to 1,577 s each on 32 vCPUs (AMD EPYC, Intel Xeon).", "single points in VASP, in rev-vdW-DF2, optB88-vdW, BEEF-vdW, 4 runs (18 to 42 atoms): 1,315 to 7,246 s each on 16 vCPUs (AMD EPYC, Intel Xeon).", "search over packings with the learned potential PET-MAD-S and D3, 6 runs (30 to 60 atoms): 158 to 400 s each on 16 vCPUs (AMD EPYC, Intel Xeon)."]}